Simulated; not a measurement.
{"material": "Pnma HfSi(110) on P6₃/mmc MoTe₂(0001)", "family": "metals on semiconductors and insulators", "design": {"substrate": "MoTe2", "film": "HfSi", "fit": 1}, "method": "One abrupt interface between two stoichiometric slabs in vacuum, at 0 K, with the film strained to the substrate. Indices are on the axes of each space group's standard setting. Each crystal was relaxed beforehand in r²SCAN+rVV10 in VASP. The learned potential PET-MAD ranked its faces and endings, and with D3 chose the arrangement, and but for magnetic metals and some other magnets set the film's thinning and inner displacements and each slab's far face, which DFT holds as they are. r²SCAN+rVV10 in our DFT code (PAW, 480 eV, dipole correction) relaxed up to 6 Å on each side of the interface, and the same atoms of each slab alone, for up to three pairs of endings. The values are those of the pair with the highest work of separation less the cost of its two cuts, which is the potential's less what the bare slabs gain in DFT. Band edges are those of the unstrained bulk crystals in HSE06, plus any spin–orbit shift from r²SCAN in VASP, lined up by the atoms' potentials in each slab's middle, and followed to the interface along any field there.", "check_against_measurements": {"summary": "The barriers were compared with published measurements on 249 pairs, whatever face was measured and with a pair's two barriers related by its measured gap, and were 0.45 eV off for electrons and 0.53 for holes (root mean square), with the largest misses on wide gaps. Their differences between two substrates under one metal beat predicting none, though for electrons only narrowly without the gaps of over 5 eV, but those between two metals on one substrate didn't: they were 0.44 eV off against 0.38, though 70% of those measured at 0.2 eV or more had the right sign. The works were compared with those of 62 pairs, mostly from liquid drops on ceramics or glass and then raised by 28% (the median by which the solid metals' calculated surface energies exceed their liquids' measured surface tensions), and were 0.76 J/m² too high on average, most of all on nitrides, SiC and diamond, and their differences were worse than predicting none (1.04 against 0.54 J/m²). The dipole is unchecked. Where two metals' barriers were calculated to differ by 0.65 eV or more, the measured difference was typically a third of that, so a ranking of metals is the calculation's, and may not hold in real contacts. The 25 electron barriers that were calculated at 0.6 eV or less, with 1.5 eV or more for holes, were 0.5 eV too low on average. About a fifth of the library was added after this comparison: most of its magnets, ordered alloys and semimetals, every crystal of over 24 atoms, and those with Pr, Nd or a noble gas. Eleven electron barriers with those metals, seven of them Cr's, were then 0.77 eV off, or 0.43 without Cr on BN, which was 2.2 eV too low. Three more were stopped unfinished.", "properties": {"electron barrier": {"bar": "missed, with an error in a change of substrate of 0.63 eV, against a bar of 0.40 and 1.31 for predicting no change", "least_change_taken_as_resolved": "0.65 eV"}, "hole barrier": {"bar": "missed, with an error in a change of substrate of 0.80 eV, against a bar of 0.40 and 1.71 for predicting no change", "least_change_taken_as_resolved": "0.8 eV"}}, "failed": {"a barrier's change between two metals on one substrate": "an error of 0.44 eV, against a bar of 0.40 and 0.38 for predicting no change", "work of separation": "an error in a change of 1.04 J/m², against a bar of 0.45 and 0.54 for predicting no change"}}, "known_limit": "Against measurements of liquid metals on crystals with a gap, this method's works of separation did worse than predicting no change. They are those of ideal, clean faces, and can be many times the measured ones, above all on diamond, SiC and nitrides.", "warnings": ["Nothing tests how far the two crystals would react in time, or whether this interface could be grown. Other faces, endings or oxygen contents can give very different values."], "substrate": {"formula": "MoTe2", "space_group": "P6_3/mmc", "lattice_lengths_A": [3.546, 3.546, 14.239], "face": "(0001)", "cells_in_the_ending": 1, "outer_planes_before_relaxing": "Te, Mo at 1.8 Å", "on_the_relaxed_bare_face": "each element's outermost atom lies at a depth of 0.0 Å for Te and 1.8 Å for Mo", "hse06_gap_eV": 1.21, "r2scan_rvv10_gap_without_spin_orbit_coupling_eV": 0.9, "spin_orbit_coupling_included": true, "bare_ionisation_energy_eV": 5.14, "bare_electron_affinity_eV": 3.93}, "film": {"formula": "HfSi", "space_group": "Pnma", "lattice_lengths_A": [6.853, 3.761, 5.218], "face": "(110)", "cells_in_the_ending": 1, "outer_planes_before_relaxing": "Hf, Si₂ at 0.6 Å, Hf at 1.2 Å, Hf at 1.6 Å", "on_the_relaxed_bare_face": "each element's outermost atom lies at a depth of 0.0 Å for Hf and 0.1 Å for Si", "note": "The lattice lengths are the unstrained crystal's, and the bare levels the strained film's.", "bare_work_function_eV": 3.78}, "fit": "3 cells of HfSi(110) on 11 of MoTe₂(0001), with [1-11] along [5-4-10], in 119.8 Å² and 216 atoms; the film is strained by −0.2% and −2.0% in the plane and +0.7% along its normal", "values": {"electron_barrier_eV": 0.25, "hole_barrier_eV": 0.96, "work_of_separation_J_per_m2": 0.68, "shortest_distance_across_A": 2.88, "interface_dipole_eV": -0.4}, "standard_errors": {}, "definitions": {"electron_barrier_eV": "The substrate's conduction edge less the Fermi level.", "hole_barrier_eV": "The Fermi level less the substrate's valence edge.", "work_of_separation_J_per_m2": "The energy to part the interface into two relaxed slabs, with the film still strained.", "shortest_distance_across_A": "The shortest distance between an atom of the substrate and one of the film.", "interface_dipole_eV": "How far joining raises the film's levels against the substrate's, from where a common vacuum level puts them."}, "search": ["the learned potential PET-MAD, with D3's dispersion, relaxed 32 placings of 2 pairs of endings, and has a work of separation of 0.84 J/m² for this one", "MoTe₂ ends, before relaxing and in one cell of its face, in Te, Mo at 1.8 Å", "HfSi ends, before relaxing and in one cell of its face, in Hf, Si₂ at 0.6 Å, Hf at 1.2 Å, Hf at 1.6 Å"], "other_endings": ["in the same DFT with HfSi ending in Si, Hf at 0.4 Å, Hf at 0.9 Å, Si₂ at 1.5 Å (the cut goes through a plane of Si₂, and leaves it partly filled, with Si), which ranks 0.05 J/m² behind: electron barrier 0.28 eV, hole barrier 0.93 eV, dipole −0.14 eV and work of separation 0.66 J/m², with a bare work function of 4.07 eV for HfSi and Si–Te nearest across (its joined cell's furthest atom, of Te, moved 0.22 Å)"], "bonding": "shortest distance across 2.88 Å (Hf–Te, the film's atom first); contacts within 1.17 times their covalent radii and 0.7 Å of both atoms' shortest: Hf–Te 3.3 per nm² at 2.88–3.18 Å", "structure": {"cell_A": [[-1.773, 9.212, 0.0], [-12.41, -3.071, 0.0], [0.0, 0.0, 51.2]], "symbols": "Te Mo Te Te Mo Te Te Mo Te Te Mo Te Te Mo Te Te Mo Te Te Mo Te Te Mo Te Te Mo Te Te Mo Te Te Mo Te Te Mo Te Te Mo Te Te Mo Te Te Mo Te Te Mo Te Te Mo Te Te Mo Te Te Mo Te Te Mo Te Te Mo Te Te Mo Te Te Mo Te Te Mo Te Te Mo Te Te Mo Te Te Mo Te Te Mo Te Te Mo Te Te Mo Te Te Mo Te Te Mo Te Te Mo Te Te Mo Te Te Mo Te Te Mo Te Te Mo Te Te Mo Te Te Mo Te Te Mo Te Te Mo Te Te Mo Te Te Mo Te Te Mo Te Hf Si Si Hf Hf Si Si Hf Hf Si Si Hf Hf Si Si Hf Hf Si Si Hf Hf Si Si Hf Hf Si Si Hf Hf Si Si Hf Hf Si Si Hf Hf Si Si Hf Hf Si Si Hf Hf Si Si Hf Hf Si Si Hf Hf Si Si Hf Hf Si Si Hf Hf Si Si Hf Hf Si Si Hf Hf Si Si Hf Hf Si Si Hf Hf Si Si Hf Hf Si Si Hf", "substrate_atoms": 132, "positions_from_the_learned_potential_A": [[-8.87, 1.02, 6.52], [-10.64, 2.05, 8.31], [-8.87, 1.02, 10.11], [-10.64, 2.05, 13.58], [-8.86, 1.02, 15.38], [-10.64, 2.05, 17.17], [-8.86, 1.02, 20.7], [-10.64, 2.05, 22.5], [-8.86, 1.02, 24.29], [-10.58, 2.01, 27.8], [-8.84, 0.99, 29.63], [-10.63, 2.02, 31.42], [-10.64, 4.09, 6.52], [-12.42, 5.12, 8.31], [-10.64, 4.09, 10.11], [-12.41, 5.12, 13.58], [-10.64, 4.09, 15.38], [-12.41, 5.12, 17.17], [-10.64, 4.09, 20.7], [-12.41, 5.12, 22.5], [-10.64, 4.09, 24.29], [-12.36, 5.08, 27.81], [-10.56, 4.03, 29.59], [-12.36, 5.09, 31.31], [-5.32, 1.02, 6.52], [-7.1, 2.05, 8.31], [-5.32, 1.02, 10.11], [-7.09, 2.05, 13.58], [-5.32, 1.02, 15.38], [-7.09, 2.05, 17.17], [-5.32, 1.02, 20.7], [-7.09, 2.05, 22.5], [-5.32, 1.02, 24.29], [-7.06, 1.99, 27.8], [-5.31, 0.97, 29.62], [-7.06, 2.04, 31.4], [-7.1, 4.09, 6.52], [-8.87, 5.12, 8.31], [-7.1, 4.09, 10.11], [-8.86, 5.12, 13.58], [-7.09, 4.09, 15.38], [-8.86, 5.12, 17.17], [-7.09, 4.09, 20.7], [-8.86, 5.12, 22.5], [-7.09, 4.09, 24.29], [-8.81, 5.08, 27.79], [-7.0, 4.06, 29.54], [-8.77, 5.03, 31.35], [-8.87, 7.17, 6.52], [-8.87, -1.02, 8.31], [-8.87, 7.16, 10.11], [-8.86, -1.02, 13.58], [-8.86, 7.17, 15.38], [-8.86, -1.02, 17.17], [-8.86, 7.17, 20.7], [-8.86, -1.02, 22.5], [-8.86, 7.17, 24.29], [-8.8, -1.04, 27.81], [-8.83, 7.12, 29.61], [-8.83, -1.08, 31.45], [-1.78, 1.02, 6.52], [-3.55, 2.05, 8.31], [-1.78, 1.02, 10.11], [-3.55, 2.05, 13.58], [-1.77, 1.02, 15.38], [-3.55, 2.05, 17.17], [-1.77, 1.02, 20.7], [-3.55, 2.05, 22.5], [-1.77, 1.02, 24.29], [-3.52, 2.01, 27.82], [-1.69, 0.96, 29.56], [-3.48, 2.0, 31.31], [-3.55, 4.09, 6.52], [-5.33, 5.12, 8.31], [-3.55, 4.09, 10.11], [-5.32, 5.12, 13.58], [-3.55, 4.09, 15.38], [-5.32, 5.12, 17.17], [-3.55, 4.09, 20.7], [-5.32, 5.12, 22.5], [-3.55, 4.09, 24.29], [-5.26, 5.11, 27.78], [-3.51, 4.1, 29.59], [-5.28, 5.1, 31.4], [-5.32, 7.17, 6.52], [-5.33, -1.02, 8.31], [-5.32, 7.16, 10.11], [-5.32, -1.02, 13.58], [-5.32, 7.17, 15.38], [-5.32, -1.02, 17.17], [-5.32, 7.17, 20.7], [-5.32, -1.02, 22.5], [-5.32, 7.17, 24.29], [-5.28, -1.06, 27.83], [-5.27, 7.15, 29.61], [-5.29, -1.07, 31.41], [-10.64, -2.05, 6.52], [-12.42, -1.02, 8.31], [-10.64, -2.05, 10.11], [-12.41, -1.02, 13.58], [-10.64, -2.05, 15.38], [-12.41, -1.02, 17.17], [-10.64, -2.05, 20.7], [-12.41, -1.02, 22.5], [-10.64, -2.05, 24.29], [-12.36, -1.04, 27.77], [-10.58, -2.04, 29.56], [-12.37, -1.02, 31.32], [-12.42, 1.02, 6.52], [-1.78, 5.12, 8.31], [-12.42, 1.02, 10.11], [-1.77, 5.12, 13.58], [-12.41, 1.02, 15.38], [-1.77, 5.12, 17.17], [-12.41, 1.02, 20.7], [-1.77, 5.12, 22.5], [-12.41, 1.02, 24.29], [-1.75, 5.1, 27.79], [-12.39, 1.03, 29.58], [-1.74, 5.09, 31.41], [-1.78, 7.17, 6.52], [-3.55, 8.19, 8.31], [-1.78, 7.16, 10.11], [-3.55, 8.19, 13.58], [-1.77, 7.17, 15.38], [-3.55, 8.19, 17.17], [-1.77, 7.17, 20.7], [-3.55, 8.19, 22.5], [-1.77, 7.17, 24.29], [-3.5, 8.14, 27.78], [-1.76, 7.12, 29.59], [-3.48, 8.16, 31.43], [-12.52, -1.72, 44.68], [-2.8, 1.59, 44.55], [-11.64, 0.72, 44.32], [-1.86, 4.0, 43.65], [-11.93, 3.21, 43.23], [-2.15, 6.57, 42.96], [-1.5, 1.46, 42.5], [-4.21, 1.78, 42.1], [-11.9, -0.09, 41.62], [-2.24, 3.29, 41.14], [-10.99, 2.29, 40.9], [-1.2, 5.64, 40.47], [-1.84, 0.71, 39.95], [-4.46, 0.99, 39.53], [-0.79, 3.08, 39.25], [-3.53, 3.39, 38.82], [-11.25, 1.53, 38.3], [-1.55, 4.91, 37.88], [-0.89, -0.17, 37.61], [-3.5, 0.09, 37.16], [-1.16, 2.35, 36.69], [-3.8, 2.62, 36.27], [-12.57, 1.61, 35.81], [-2.87, 5.0, 35.55], [-2.88, 8.3, 35.04], [-13.32, 3.46, 34.46], [-12.46, -1.6, 34.27], [-2.79, 1.7, 34.07], [-4.84, 3.4, 44.68], [-7.53, 3.64, 44.55], [-3.96, 5.84, 44.32], [-6.59, 6.05, 43.65], [-4.25, 8.33, 43.23], [-5.11, -0.59, 42.96], [-6.23, 3.51, 42.5], [-8.94, 3.82, 42.1], [-4.22, 5.03, 41.62], [-6.97, 5.34, 41.14], [-3.31, 7.41, 40.9], [-5.93, 7.69, 40.47], [-6.57, 2.76, 39.95], [-9.18, 3.03, 39.53], [-5.52, 5.13, 39.25], [-8.26, 5.43, 38.8], [-3.56, 6.65, 38.29], [-6.27, 6.96, 37.87], [-5.62, 1.89, 37.62], [-8.22, 2.14, 37.16], [-5.9, 4.4, 36.66], [-8.51, 4.64, 36.22], [-4.89, 6.73, 35.8], [-7.6, 7.05, 35.55], [-5.85, 1.13, 35.1], [-3.88, -0.62, 34.49], [-4.81, 3.53, 34.27], [-7.52, 3.72, 33.92], [-9.56, 5.45, 44.68], [-12.26, 5.68, 44.55], [-6.92, -1.33, 44.32], [-9.54, -1.11, 43.65], [-7.21, 1.17, 43.23], [-9.84, 1.46, 42.96], [-10.96, 5.56, 42.5], [-13.67, 5.87, 42.1], [-8.95, 7.07, 41.62], [-9.92, -1.82, 41.14], [-6.26, 0.25, 40.9], [-8.88, 0.53, 40.47], [-11.29, 4.81, 39.95], [-13.91, 5.08, 39.53], [-8.47, -2.04, 39.26], [-11.22, -1.73, 38.82], [-6.52, -0.52, 38.3], [-9.23, -0.2, 37.89], [-10.33, 3.92, 37.61], [-12.94, 4.18, 37.16], [-10.62, 6.44, 36.71], [-11.48, -2.51, 36.29], [-7.85, -0.45, 35.82], [-10.55, -0.13, 35.57], [-10.57, 3.18, 35.06], [-8.61, 1.41, 34.51], [-9.54, 5.58, 34.27], [-12.21, 5.78, 34.07]], "relaxed_positions_A": [[-8.87, 1.02, 6.52], [-10.64, 2.05, 8.31], [-8.87, 1.02, 10.11], [-10.64, 2.05, 13.58], [-8.86, 1.02, 15.38], [-10.64, 2.05, 17.17], [-8.86, 1.02, 20.7], [-10.64, 2.05, 22.5], [-8.86, 1.02, 24.29], [-10.58, 2.01, 27.74], [-8.86, 1.01, 29.6], [-10.62, 2.05, 31.41], [-10.64, 4.09, 6.52], [-12.42, 5.12, 8.31], [-10.64, 4.09, 10.11], [-12.41, 5.12, 13.58], [-10.64, 4.09, 15.38], [-12.41, 5.12, 17.17], [-10.64, 4.09, 20.7], [-12.41, 5.12, 22.5], [-10.64, 4.09, 24.29], [-12.37, 5.1, 27.79], [-10.56, 4.02, 29.54], [-12.34, 5.11, 31.29], [-5.32, 1.02, 6.52], [-7.1, 2.05, 8.31], [-5.32, 1.02, 10.11], [-7.09, 2.05, 13.58], [-5.32, 1.02, 15.38], [-7.09, 2.05, 17.17], [-5.32, 1.02, 20.7], [-7.09, 2.05, 22.5], [-5.32, 1.02, 24.29], [-7.06, 2.0, 27.78], [-5.31, 0.98, 29.58], [-7.06, 2.07, 31.37], [-7.1, 4.09, 6.52], [-8.87, 5.12, 8.31], [-7.1, 4.09, 10.11], [-8.86, 5.12, 13.58], [-7.09, 4.09, 15.38], [-8.86, 5.12, 17.17], [-7.09, 4.09, 20.7], [-8.86, 5.12, 22.5], [-7.09, 4.09, 24.29], [-8.81, 5.11, 27.76], [-7.0, 4.08, 29.51], [-8.78, 5.04, 31.31], [-8.87, 7.17, 6.52], [-8.87, -1.02, 8.31], [-8.87, 7.16, 10.11], [-8.86, -1.02, 13.58], [-8.86, 7.17, 15.38], [-8.86, -1.02, 17.17], [-8.86, 7.17, 20.7], [-8.86, -1.02, 22.5], [-8.86, 7.17, 24.29], [-8.81, -1.02, 27.78], [-8.83, 7.15, 29.58], [-8.83, -1.05, 31.42], [-1.78, 1.02, 6.52], [-3.55, 2.05, 8.31], [-1.78, 1.02, 10.11], [-3.55, 2.05, 13.58], [-1.77, 1.02, 15.38], [-3.55, 2.05, 17.17], [-1.77, 1.02, 20.7], [-3.55, 2.05, 22.5], [-1.77, 1.02, 24.29], [-3.51, 2.02, 27.8], [-1.69, 0.95, 29.53], [-3.47, 2.01, 31.29], [-3.55, 4.09, 6.52], [-5.33, 5.12, 8.31], [-3.55, 4.09, 10.11], [-5.32, 5.12, 13.58], [-3.55, 4.09, 15.38], [-5.32, 5.12, 17.17], [-3.55, 4.09, 20.7], [-5.32, 5.12, 22.5], [-3.55, 4.09, 24.29], [-5.25, 5.13, 27.75], [-3.5, 4.11, 29.57], [-5.28, 5.12, 31.38], [-5.32, 7.17, 6.52], [-5.33, -1.02, 8.31], [-5.32, 7.16, 10.11], [-5.32, -1.02, 13.58], [-5.32, 7.17, 15.38], [-5.32, -1.02, 17.17], [-5.32, 7.17, 20.7], [-5.32, -1.02, 22.5], [-5.32, 7.17, 24.29], [-5.28, -1.05, 27.78], [-5.26, 7.17, 29.58], [-5.29, -1.06, 31.37], [-10.64, -2.05, 6.52], [-12.42, -1.02, 8.31], [-10.64, -2.05, 10.11], [-12.41, -1.02, 13.58], [-10.64, -2.05, 15.38], [-12.41, -1.02, 17.17], [-10.64, -2.05, 20.7], [-12.41, -1.02, 22.5], [-10.64, -2.05, 24.29], [-12.36, -1.02, 27.75], [-10.57, -2.02, 29.55], [-12.38, -1.01, 31.29], [-12.42, 1.02, 6.52], [-1.78, 5.12, 8.31], [-12.42, 1.02, 10.11], [-1.77, 5.12, 13.58], [-12.41, 1.02, 15.38], [-1.77, 5.12, 17.17], [-12.41, 1.02, 20.7], [-1.77, 5.12, 22.5], [-12.41, 1.02, 24.29], [-1.74, 5.1, 27.75], [-12.37, 1.05, 29.54], [-1.73, 5.09, 31.37], [-1.78, 7.17, 6.52], [-3.55, 8.19, 8.31], [-1.78, 7.16, 10.11], [-3.55, 8.19, 13.58], [-1.77, 7.17, 15.38], [-3.55, 8.19, 17.17], [-1.77, 7.17, 20.7], [-3.55, 8.19, 22.5], [-1.77, 7.17, 24.29], [-3.5, 8.15, 27.74], [-1.77, 7.13, 29.57], [-3.47, 8.16, 31.41], [-12.53, -1.74, 44.75], [-2.82, 1.57, 44.62], [-11.65, 0.7, 44.39], [-1.87, 3.98, 43.72], [-11.94, 3.19, 43.3], [-2.17, 6.55, 43.03], [-1.52, 1.44, 42.57], [-4.22, 1.76, 42.17], [-11.92, -0.11, 41.69], [-2.25, 3.27, 41.21], [-11.0, 2.27, 40.97], [-1.21, 5.62, 40.54], [-1.85, 0.69, 40.02], [-4.47, 0.97, 39.6], [-0.79, 3.07, 39.31], [-3.53, 3.37, 38.87], [-11.26, 1.53, 38.36], [-1.56, 4.91, 37.93], [-0.89, -0.17, 37.66], [-3.51, 0.1, 37.23], [-1.16, 2.36, 36.73], [-3.81, 2.62, 36.33], [-12.59, 1.61, 35.83], [-2.89, 5.01, 35.61], [-2.89, 8.32, 35.09], [-13.35, 3.48, 34.53], [-12.47, -1.59, 34.3], [-2.82, 1.7, 34.1], [-4.85, 3.38, 44.75], [-7.54, 3.62, 44.62], [-3.97, 5.82, 44.39], [-6.6, 6.03, 43.72], [-4.26, 8.31, 43.3], [-5.12, -0.61, 43.03], [-6.24, 3.49, 42.57], [-8.95, 3.8, 42.17], [-4.23, 5.01, 41.69], [-6.98, 5.32, 41.21], [-3.32, 7.39, 40.97], [-5.94, 7.67, 40.54], [-6.58, 2.74, 40.02], [-9.2, 3.01, 39.6], [-5.52, 5.11, 39.31], [-8.26, 5.41, 38.85], [-3.58, 6.65, 38.35], [-6.28, 6.95, 37.93], [-5.62, 1.89, 37.68], [-8.23, 2.14, 37.22], [-5.9, 4.41, 36.71], [-8.51, 4.64, 36.26], [-4.9, 6.73, 35.83], [-7.62, 7.05, 35.62], [-5.85, 1.15, 35.17], [-3.92, -0.6, 34.54], [-4.82, 3.52, 34.31], [-7.54, 3.72, 33.92], [-9.57, 5.43, 44.75], [-12.27, 5.66, 44.62], [-6.93, -1.35, 44.39], [-9.56, -1.13, 43.72], [-7.22, 1.15, 43.3], [-9.85, 1.44, 43.03], [-10.97, 5.54, 42.57], [-13.68, 5.85, 42.17], [-8.96, 7.05, 41.69], [-9.93, -1.84, 41.21], [-6.27, 0.23, 40.97], [-8.9, 0.51, 40.54], [-11.3, 4.79, 40.02], [-13.92, 5.06, 39.6], [-8.47, -2.06, 39.32], [-11.22, -1.75, 38.88], [-6.53, -0.52, 38.36], [-9.24, -0.21, 37.94], [-10.34, 3.92, 37.66], [-12.96, 4.19, 37.22], [-10.62, 6.44, 36.75], [-11.48, -2.5, 36.33], [-7.86, -0.45, 35.84], [-10.57, -0.12, 35.62], [-10.57, 3.18, 35.1], [-8.62, 1.43, 34.55], [-9.56, 5.6, 34.32], [-12.24, 5.79, 34.09]], "largest_force_eV_per_A": 0.016}, "run_times": ["structure search with the learned potential PET-MAD and D3 (216 atoms): 245 s on 16 vCPUs (AMD EPYC).", "r²SCAN+rVV10 potentials and edges of a bulk crystal in our DFT code (6 atoms): 4 s on 16 vCPUs (AMD EPYC).", "HSE06 band edges of a bulk crystal in our DFT code (6 atoms): 31 s on 16 vCPUs (Intel Xeon).", "r²SCAN+rVV10 relaxation of a slab in our DFT code, 5 runs (84 to 216 atoms): 115 to 1,627 s each on 16 vCPUs (AMD EPYC).", "r²SCAN+rVV10 single point of a slab in our DFT code, 2 runs (216 atoms): 704 to 904 s each on 60 vCPUs (AMD EPYC, Intel Xeon).", "r²SCAN+rVV10 single point of a slab in our DFT code, 3 runs (84 to 132 atoms): 85 to 243 s each on 16 vCPUs (AMD EPYC)."]}